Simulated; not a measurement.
{"formula": "Ba3CaPdO6", "space_group": "R-3c", "property": "phonon spectrum", "method": {"name": "harmonic phonons by finite displacements in r²SCAN", "program": "The DFT code for the forces and phonopy 4.13 for the interpolation, with our own scripts for the force constants and sums", "known_error": "In our tests of r²SCAN on insulators without moments, the highest optical frequency at Γ, without any longitudinal shift, was typically 1.3% from the measured one (91 crystals) and the entropy at 298 K 1.2% (62), with nine in ten within about 6 and 4%, but one soft polar mode was 30% too low."}, "notes": ["The force constants are from frozen waves at 4 distinct wavevectors, on a superlattice that is at least 14 Å across.", "The LO–TO splitting is from Born charges and ε∞ found by perturbation theory with r²SCAN.", "The optical frequencies at Γ are without the shift of the longitudinal modes.", "The sums over the modes are given whether or not the crystal survives to each temperature, and leave out anharmonicity and thermal expansion.", "An instability between the calculated wavevectors could be missed, as could a weak one to a uniform strain.", "The Debye temperature is that of a Debye spectrum with the same mean frequency, and can lie far from the usual one, which rests on the sound waves.", "The dispersion's lines are in the reciprocal axes of the conventional cell, and run from Γ up to the wave that doubles the primitive cell. A point with * is interpolated, which is least sure for the lowest branches, and can make a real mode imaginary. At ζ = 0 the longitudinal modes have their shift for that direction.", "Wavevectors q are in the reciprocal axes of the conventional cell.", "The remaining notes are on the crystal's structure and ground state.", "In our tests on compounds of Rh, Ir, Pd, Pt or Au with oxygen or a halogen, the gap in r²SCAN was typically 30 to 50% narrower than HSE06's, which may itself be too wide."], "structure": {"cell": {"a": 10.237, "c": 11.727}, "sites": [["Ba", "18e", 0.3635, 0, 0.25], ["Ca", "6a", 0, 0, 0.25], ["Pd", "6b", 0, 0, 0], ["O", "36f", 0.0181, 0.1684, 0.3935]], "relaxed_in": "r²SCAN", "starting_structure": "a guess, made by putting other elements into another crystal's structure, and relaxing or resizing it with learned potentials"}, "values": {"has_imaginary_modes": false, "highest_frequency_cm-1": 564, "optical_frequencies_at_gamma_cm-1": [88, 88, 89, 89, 90, 90, 92, 106, 106, 117, 126, 126, 128, 130, 130, 130, 150, 150, 159, 159, 190, 190, 195, 195, 202, 227, 227, 255, 255, 260, 262, 282, 291, 297, 297, 323, 323, 341, 341, 344, 344, 354, 354, 367, 367, 383, 387, 387, 397, 428, 440, 451, 451, 466, 470, 474, 474, 488, 488, 490, 490, 516, 531], "highest_longitudinal_frequency_at_gamma_cm-1": 564, "frequencies_at_zone_boundary_cm-1": {"q = (1/2, 0, 1/2)": [62, 62, 66, 66, 90, 90, 93, 93, 102, 102, 104, 104, 112, 112, 118, 118, 135, 135, 147, 147, 157, 157, 174, 174, 190, 190, 205, 205, 206, 206, 274, 274, 274, 274, 282, 282, 292, 292, 329, 329, 335, 335, 350, 350, 359, 359, 362, 362, 382, 382, 398, 398, 438, 438, 458, 458, 463, 463, 478, 478, 484, 484, 525, 525, 536, 536], "q = (0, 1/2, 1)": [73, 73, 80, 80, 81, 82, 89, 90, 95, 98, 101, 109, 112, 115, 121, 121, 131, 133, 149, 153, 156, 161, 166, 179, 189, 193, 199, 202, 227, 229, 234, 253, 260, 274, 284, 293, 294, 308, 322, 329, 341, 343, 346, 347, 350, 356, 358, 371, 375, 376, 407, 412, 433, 436, 449, 458, 461, 466, 471, 478, 496, 497, 519, 520, 533, 550], "q = (0, 0, 3/2)": [82, 82, 84, 84, 84, 84, 102, 102, 102, 102, 107, 107, 107, 107, 121, 121, 135, 135, 155, 155, 155, 155, 159, 159, 180, 180, 204, 204, 204, 204, 270, 270, 270, 270, 284, 284, 289, 289, 340, 340, 340, 340, 352, 352, 352, 352, 365, 365, 365, 365, 389, 389, 435, 435, 463, 463, 463, 463, 492, 492, 516, 516, 516, 516, 527, 527]}, "dispersion_cm-1": {"(ζ, 0, 0)": {"ζ = 0": [0, 0, 0, 88, 88, 89, 89, 90, 90, 92, 106, 106, 117, 126, 127, 128, 130, 130, 130, 150, 155, 159, 190, 191, 195, 195, 202, 212, 227, 228, 255, 255, 260, 262, 282, 291, 297, 297, 323, 326, 341, 341, 344, 348, 354, 354, 367, 367, 383, 387, 392, 397, 428, 440, 451, 466, 469, 470, 474, 474, 488, 490, 490, 516, 531, 564], "ζ = 3/4*": [68, 72, 73, 75, 82, 86, 93, 93, 100, 105, 105, 108, 114, 117, 119, 122, 126, 131, 137, 155, 156, 157, 175, 177, 188, 193, 198, 201, 227, 228, 238, 247, 259, 276, 283, 293, 296, 303, 326, 329, 337, 339, 347, 350, 354, 356, 362, 365, 374, 380, 406, 409, 432, 438, 451, 456, 458, 468, 468, 482, 497, 507, 513, 526, 531, 543], "ζ = 3/2": [73, 73, 80, 80, 81, 82, 89, 90, 95, 98, 101, 109, 112, 115, 121, 121, 131, 133, 149, 153, 156, 161, 166, 179, 189, 193, 199, 202, 227, 229, 234, 253, 260, 274, 284, 293, 294, 308, 322, 329, 341, 343, 346, 347, 350, 356, 358, 371, 375, 376, 407, 412, 433, 436, 449, 458, 461, 466, 471, 478, 496, 497, 519, 520, 533, 550]}, "(ζ, ζ, 0)": {"ζ = 0": [0, 0, 0, 88, 88, 89, 89, 90, 90, 92, 106, 106, 117, 126, 127, 128, 130, 130, 130, 150, 155, 159, 190, 191, 195, 195, 202, 212, 227, 228, 255, 255, 260, 262, 282, 291, 297, 297, 323, 326, 341, 341, 344, 348, 354, 354, 367, 367, 383, 387, 392, 397, 428, 440, 451, 466, 469, 470, 474, 474, 488, 490, 490, 516, 531, 564], "ζ = 1/3*": [54, 60, 79, 82, 82, 86, 88, 96, 98, 99, 104, 109, 110, 113, 118, 121, 126, 134, 135, 154, 156, 161, 184, 188, 190, 193, 197, 200, 227, 228, 240, 254, 260, 276, 279, 292, 293, 306, 325, 328, 340, 344, 344, 348, 352, 356, 359, 367, 377, 379, 403, 410, 432, 444, 447, 458, 460, 470, 471, 475, 490, 498, 512, 519, 534, 553], "ζ = 1/2": [73, 73, 80, 80, 81, 82, 89, 90, 95, 98, 101, 109, 112, 115, 121, 121, 131, 133, 149, 153, 156, 161, 166, 179, 189, 193, 199, 202, 227, 229, 234, 253, 260, 274, 284, 293, 294, 308, 322, 329, 341, 343, 346, 347, 350, 356, 358, 371, 375, 376, 407, 412, 433, 436, 449, 458, 461, 466, 471, 478, 496, 497, 519, 520, 533, 550]}, "(0, 0, ζ)": {"ζ = 0": [0, 0, 0, 88, 88, 89, 89, 90, 90, 92, 106, 106, 126, 126, 128, 130, 130, 130, 136, 150, 150, 159, 159, 190, 191, 195, 195, 202, 227, 227, 255, 255, 260, 262, 282, 297, 297, 323, 323, 323, 341, 341, 344, 344, 354, 354, 367, 367, 383, 387, 387, 418, 428, 451, 451, 466, 470, 474, 474, 488, 488, 490, 490, 516, 531, 554], "ζ = 3/4*": [54, 54, 79, 80, 80, 91, 91, 98, 99, 99, 100, 113, 115, 115, 120, 120, 131, 131, 155, 155, 156, 156, 156, 177, 186, 192, 199, 199, 216, 216, 256, 256, 270, 276, 283, 296, 296, 301, 328, 328, 335, 335, 348, 348, 355, 355, 364, 364, 384, 384, 402, 415, 432, 434, 452, 452, 459, 464, 464, 485, 485, 518, 523, 523, 527, 539], "ζ = 3/2": [82, 82, 84, 84, 84, 84, 102, 102, 102, 102, 107, 107, 107, 107, 121, 121, 135, 135, 155, 155, 155, 155, 159, 159, 180, 180, 204, 204, 204, 204, 270, 270, 270, 270, 284, 284, 289, 289, 340, 340, 340, 340, 352, 352, 352, 352, 365, 365, 365, 365, 389, 389, 435, 435, 463, 463, 463, 463, 492, 492, 516, 516, 516, 516, 527, 527]}}, "density_of_states": {"bin_width_cm-1": 40, "percent_of_modes": [0, 5, 17, 11, 8, 5, 6, 6, 13, 7, 4, 9, 5, 5, 0]}, "mean_frequency_cm-1": 272, "mean_frequency_by_element_cm-1": {"Ba": 109, "Ca": 252, "Pd": 246, "O": 362}, "debye_temperature_of_the_mean_frequency_K": 522, "widest_gap_cm-1": 10, "branch_groups": [{"branches": 52, "range_cm-1": [0, 418], "kinetic_energy_percent": {"O": 45, "Ba": 35, "Ca": 11}}, {"branches": 14, "range_cm-1": [428, 564], "kinetic_energy_percent": {"O": 90}}], "zero_point_energy_meV_per_atom": 50.6, "vibrational_free_energy_meV_per_atom": {"50 K": 50, "100 K": 48, "200 K": 35, "298 K": 14, "600 K": -91, "1000 K": -287}, "vibrational_entropy_J_per_K_mol_atoms": {"50 K": 2.1, "100 K": 7.1, "200 K": 16.9, "298 K": 24.7, "600 K": 40.6, "1000 K": 53.0}, "isochoric_heat_capacity_J_per_K_mol_atoms": {"50 K": 4.5, "100 K": 10.4, "200 K": 17.9, "298 K": 21.1, "600 K": 23.9, "1000 K": 24.5}, "isochoric_specific_heat_at_298_K_J_per_g_K": 0.355, "mean_on_site_force_constant_N_per_m": {"Ba": 109, "Ca": 166, "Pd": 504, "O": 135}, "rms_displacement_along_one_axis_at_298_K_Å": {"Ba": 0.08, "Ca": 0.074, "Pd": 0.059, "O": 0.086}, "rms_displacement_along_one_axis_at_0_K_Å": {"Ba": 0.035, "Ca": 0.044, "Pd": 0.03, "O": 0.058}, "rms_displacement_by_axis_at_298_K_Å": {"Ba": {"c": 0.081, "perpendicular to c": 0.079}, "Ca": {"c": 0.068, "perpendicular to c": 0.077}, "Pd": {"c": 0.057, "perpendicular to c": 0.061}, "O": {"c": 0.081, "perpendicular to c": 0.088}}}, "ground_state": {"method": "r²SCAN", "program": "dft", "energy_above_hull_meV_per_atom": 0, "magnetic_order": "none"}, "notes_on_the_results": {"notes": ["The zone's boundary is listed only where a wave doubles the cell. The softest mode there has 75% of its kinetic energy on Ba and 10% on O, and moves the atoms mostly perpendicular to c. Ba moves furthest."]}, "run_times": {"this_property": ["r²SCAN single point (22 atoms, 128 k-points): 31 s on 4 vCPUs (AMD EPYC).", "r²SCAN single point, 56 runs: from 21 s (22 atoms, 128 k-points) to 65 s (44 atoms, 64 k-points) on 16 vCPUs (AMD EPYC), summing to 42 min.", "r²SCAN DFPT permittivity and Born charges with their ground state (22 atoms, 54 k-points, further k-points of its own for the field's response): 22 s on 16 vCPUs (AMD EPYC).", "phonopy, phonon spectrum and thermal properties from given force constants (22 atoms): 4 s on 4 vCPUs (AMD EPYC).", "phonopy, phonon density of states from given force constants (22 atoms): 3 s on 4 vCPUs (AMD EPYC).", "phonopy, phonon dispersion from given force constants (22 atoms): 2 s on 4 vCPUs (AMD EPYC).", "Together these used 11 vCPU-hours."]}}